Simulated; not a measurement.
{"series": "Clusters of 2 Al atoms", "what_changes": "the substrate", "about": "These values are gathered from the members' own records, and the series may have further members that aren't given here. A pair of members is compared in the methods that have both. The methods disagree on it if two put it in opposite orders, each by more than any stated margin, and it's otherwise too close to tell if one is within that margin. Signs are counted likewise. A percentage is null where the mean size is within the margin. Agreement between methods doesn't show that they're right.", "quantities": [{"quantity": "heaped less flat, for the whole cluster (positive if flat is lower), in eV", "methods_and_checks": ["Slab DFT in our DFT code, on the lowest flat and heaped clusters that a search with learned potentials and DFT found. Each semilocal method relaxed those, and any hybrid's or VASP's values are single points. A positive binding is a gain. One that breaks or much stretches a bond of the slab counts as reacted, and is used only where no other was found, or where most clusters react. A cluster is heaped if an atom sits on top of others, or stands over 1.2 Å above one and clearly further from the slab, so an upright one counts. Any other is called flat, and can be tilted, puckered or even three-dimensional. Either may be a saddle. This method missed our own marks against measurements. In r²SCAN+rVV10, dimers' binding on metals had a median error of 47% (0.09 eV; always guessing the measured median gives 34%), too strong in 6 of 14, with the right sign in 10 of 11 changes over 0.1 eV. Lone atoms' binding, nearly all on metals, had a median error of 26% (0.53 eV; always guessing the measured median gives 15%), too strong in 21 of 26, with the right sign in 48 of 62 changes over 0.1 eV. Whether the flat cluster of six is the lower gave the observed wetting in 50 of 59 pairs, and wrongly said 'wets' in 9 and 'does not wet' in 0, while guessing that metals alone are wetted gets 50. No nitride, silica or passivated face was among these. The search can miss a form's lowest cluster, and the slab, its mesh or a sheet's cell can be too small. A search of twice the effort from another seed, on 25 random pairs whose surface mostly stays intact, ended over 0.1 eV lower for 8 of 129 structures and as much higher for 1 (by at most 1.2 eV, or 11% of that one's binding against free atoms). It found 6 forms that the first hadn't, and missed 3. With a denser mesh (and a metal one layer thicker) or a wider sheet, the binding per atom of 12 clusters of four against free atoms moved by at most 0.09 eV (2%). Heaped less flat moved by at most 0.11 eV (10% of its mean size), but for one case whose new search missed the lowest heap, by 2.0 eV."], "members": [{"member": "4H-SiC(0001), with one H on each top Si atom", "note": "In PBEsol its lone adatom is another, from a wider search. Its own record lists doubts.", "r²SCAN+rVV10": 0.29, "PBEsol": 0.28, "HSE06+D3(BJ)": 0.48}, {"member": "Ru(0001), with a full layer of H in fcc hollows", "note": "Its own record lists doubts.", "r²SCAN+rVV10": 1.74, "RPBE": 1.21}, {"member": "Si(111), with one CH₃ on each top Si atom", "note": "A cluster on top may be only metastable, and bindings can't be compared between metals here. Its own record lists doubts.", "r²SCAN+rVV10": 0.15, "PBEsol": 0.16, "HSE06+D3(BJ)": 0.3}, {"member": "TiN(111), with a full layer of NH in the places of the next N", "note": "Its own record lists doubts.", "r²SCAN+rVV10": 1.45, "RPBE": 0.99, "PBEsol": 1.68}, {"member": "TiN(111), with a full layer of O in the places of the next N", "r²SCAN+rVV10": 1.23, "RPBE": 0.71, "PBEsol": 1.3}, {"member": "bare RuO₂(110)", "note": "A reacted structure lies 0.5 eV lower in PBEsol. Its own record lists doubts.", "PBEsol": 3.65, "r²SCAN+rVV10": 3.7, "RPBE": 2.75}, {"member": "bare monoclinic HfO₂(-111)", "note": "Its own record lists doubts.", "r²SCAN+rVV10": 0.91, "PBEsol": 0.93, "rev-vdW-DF2": 0.67, "HSE06+D3(BJ)": 0.82}, {"member": "bare α-Al₂O₃(0001)", "r²SCAN+rVV10": -0.19, "PBEsol": -0.14, "rev-vdW-DF2": -0.12, "HSE06+D3(BJ)": -0.22}, {"member": "hydroxylated α-Al₂O₃(0001), with 15.3 bridging OH per nm²", "note": "In PBEsol its lone adatom is another, from a wider search. Its own record lists doubts.", "r²SCAN+rVV10": -0.06, "PBEsol": 0.09, "rev-vdW-DF2": 0.01, "HSE06+D3(BJ)": 0.0}, {"member": "monolayer 1T-HfS₂", "note": "Its own record lists doubts.", "r²SCAN+rVV10": 0.54, "PBEsol": 0.81, "HSE06+D3(BJ)": 0.56}, {"member": "monolayer 1T-SnS₂", "note": "A reacted structure lies 1.2 eV lower in r²SCAN+rVV10. Its own record lists doubts.", "r²SCAN+rVV10": 0.65, "PBEsol": 0.83, "rev-vdW-DF2": 0.71, "HSE06+D3(BJ)": 0.72}, {"member": "monolayer h-BN", "r²SCAN+rVV10": 0.22, "PBEsol": 0.26, "rev-vdW-DF2": 0.29, "HSE06+D3(BJ)": 0.41}, {"member": "α-cristobalite SiO₂(101) with 2.4 OSiMe₃ and 2.4 OH per nm²", "note": "Its flat form's atoms differ in height by 1.3 Å, so that form isn't a level layer. Its own record lists doubts.", "r²SCAN+rVV10": -0.2, "PBEsol": -0.2, "rev-vdW-DF2": -0.14, "HSE06+D3(BJ)": -0.07}, {"member": "α-cristobalite SiO₂(101) with 4.9 single silanols per nm²", "r²SCAN+rVV10": 0.11, "PBEsol": -0.01, "rev-vdW-DF2": 0.12, "HSE06+D3(BJ)": 0.21}, {"member": "β-Si₃N₄(10-10) with 4.5 NH₂ and 4.5 NH per nm²", "note": "Its heaped form reaches 1.5 Å deeper than the flat one, into the surface or a hollow of it, and so isn't a mound on top. Its own record lists doubts.", "r²SCAN+rVV10": 0.31, "PBEsol": 0.15, "rev-vdW-DF2": 0.21, "HSE06+D3(BJ)": 0.26}, {"member": "θ-TaN(0001), with a full layer of NH in the places of the next N", "note": "Its own record lists doubts.", "PBEsol": 1.3, "r²SCAN+rVV10": 1.51, "RPBE": 0.67}], "agreement": {"margin": 0.05, "all methods": {"on_each_member's_sign": {"agree": 14, "disagree": 1, "too_close_to_tell": 1}, "on_each_pair's_order": {"agree": 97, "disagree": 4, "too_close_to_tell": 8}}, "PBEsol against r²SCAN+rVV10": {"on_each_member's_sign": {"agree": 13, "disagree": 1, "too_close_to_tell": 1}, "on_each_pair's_order": {"agree": 95, "disagree": 3, "too_close_to_tell": 7}, "mean_difference": 0.0313, "mean_absolute_difference_as_percent_of_the_mean_size": 13.6, "mean_absolute_difference_in_changes_between_members_as_percent_of_their_mean_size": 15.8}, "HSE06+D3(BJ) against r²SCAN+rVV10": {"on_each_member's_sign": {"agree": 10, "disagree": 0, "too_close_to_tell": 1}, "on_each_pair's_order": {"agree": 49, "disagree": 1, "too_close_to_tell": 5}, "mean_difference": 0.0673, "mean_absolute_difference_as_percent_of_the_mean_size": 29.8, "mean_absolute_difference_in_changes_between_members_as_percent_of_their_mean_size": 28.1}, "rev-vdW-DF2 against r²SCAN+rVV10": {"on_each_member's_sign": {"agree": 7, "disagree": 0, "too_close_to_tell": 1}, "on_each_pair's_order": {"agree": 25, "disagree": 1, "too_close_to_tell": 2}, "mean_difference": 0.0, "mean_absolute_difference_as_percent_of_the_mean_size": 25.7, "mean_absolute_difference_in_changes_between_members_as_percent_of_their_mean_size": 24.3}, "RPBE against r²SCAN+rVV10": {"on_each_member's_sign": {"agree": 5, "disagree": 0}, "on_each_pair's_order": {"agree": 8, "disagree": 1, "too_close_to_tell": 1}, "mean_difference": -0.66, "mean_absolute_difference_as_percent_of_the_mean_size": 34.3, "mean_absolute_difference_in_changes_between_members_as_percent_of_their_mean_size": 24.9}}}, {"quantity": "binding per atom, against lone adatoms, in eV", "methods_and_checks": ["Slab DFT in our DFT code, on the lowest flat and heaped clusters that a search with learned potentials and DFT found. Each semilocal method relaxed those, and any hybrid's or VASP's values are single points. A positive binding is a gain. One that breaks or much stretches a bond of the slab counts as reacted, and is used only where no other was found, or where most clusters react. A cluster is heaped if an atom sits on top of others, or stands over 1.2 Å above one and clearly further from the slab, so an upright one counts. Any other is called flat, and can be tilted, puckered or even three-dimensional. Either may be a saddle. This method missed our own marks against measurements. In r²SCAN+rVV10, dimers' binding on metals had a median error of 47% (0.09 eV; always guessing the measured median gives 34%), too strong in 6 of 14, with the right sign in 10 of 11 changes over 0.1 eV. Lone atoms' binding, nearly all on metals, had a median error of 26% (0.53 eV; always guessing the measured median gives 15%), too strong in 21 of 26, with the right sign in 48 of 62 changes over 0.1 eV. Whether the flat cluster of six is the lower gave the observed wetting in 50 of 59 pairs, and wrongly said 'wets' in 9 and 'does not wet' in 0, while guessing that metals alone are wetted gets 50. No nitride, silica or passivated face was among these. The search can miss a form's lowest cluster, and the slab, its mesh or a sheet's cell can be too small. A search of twice the effort from another seed, on 25 random pairs whose surface mostly stays intact, ended over 0.1 eV lower for 8 of 129 structures and as much higher for 1 (by at most 1.2 eV, or 11% of that one's binding against free atoms). It found 6 forms that the first hadn't, and missed 3. With a denser mesh (and a metal one layer thicker) or a wider sheet, the binding per atom of 12 clusters of four against free atoms moved by at most 0.09 eV (2%). Heaped less flat moved by at most 0.11 eV (10% of its mean size), but for one case whose new search missed the lowest heap, by 2.0 eV."], "members": [{"member": "4H-SiC(0001), with one H on each top Si atom", "note": "In PBEsol its lone adatom is another, from a wider search. Its own record lists doubts.", "r²SCAN+rVV10": 0.79, "PBEsol": 0.55, "rev-vdW-DF2": 0.65, "HSE06+D3(BJ)": 0.7}, {"member": "Ag(111)", "r²SCAN+rVV10": 0.33, "RPBE": 0.32, "PBEsol": 0.25}, {"member": "Al(111)", "r²SCAN+rVV10": 0.2, "RPBE": 0.17, "PBEsol": 0.2}, {"member": "Co(0001)", "RPBE": 0.14, "r²SCAN+rVV10": 0.01}, {"member": "Cu(100)", "r²SCAN+rVV10": 0.07, "RPBE": 0.07, "PBEsol": 0.06}, {"member": "Cu(111)", "r²SCAN+rVV10": 0.16, "RPBE": 0.16, "PBEsol": 0.15}, {"member": "Ir(111)", "r²SCAN+rVV10": 0.03, "RPBE": 0.04, "PBEsol": 0.03}, {"member": "Mo(110)", "r²SCAN+rVV10": 0.18, "RPBE": 0.16, "PBEsol": 0.17}, {"member": "Mo(110), with half a layer of O in threefold hollows (2×1)", "note": "The surface reacts, and a lower structure may well have been missed.", "r²SCAN+rVV10": 0.42, "RPBE": 0.56, "PBEsol": 0.49}, {"member": "Pt(111)", "note": "Its own record lists doubts.", "r²SCAN+rVV10": -0.06, "RPBE": -0.05, "PBEsol": -0.05}, {"member": "Rh(111)", "note": "Its own record lists doubts.", "PBEsol": 0.03, "r²SCAN+rVV10": 0.03, "RPBE": 0.04}, {"member": "Ru(0001)", "note": "Its own record lists doubts.", "r²SCAN+rVV10": -0.01, "RPBE": 0.01, "PBEsol": 0.0}, {"member": "Ru(0001), with a full layer of H in fcc hollows", "note": "Its own record lists doubts.", "r²SCAN+rVV10": 0.38, "RPBE": 0.34}, {"member": "Ru(0001), with a quarter layer of O in hcp hollows (2×2)", "note": "A reacted structure lies 2.0 eV lower in r²SCAN+rVV10. Its own record lists doubts.", "r²SCAN+rVV10": -0.01, "RPBE": 0.0, "PBEsol": 0.03}, {"member": "Si(100)-(2×1), with one H on each dimer atom", "note": "In rev-vdW-DF2 its lone adatom is another, from a wider search. In PBEsol a structure is from another search. The surface reacts, and a lower structure may well have been missed.", "r²SCAN+rVV10": 0.66, "PBEsol": 0.46, "rev-vdW-DF2": 0.65, "HSE06+D3(BJ)": 0.68}, {"member": "Si(111), with one CH₃ on each top Si atom", "note": "A cluster on top may be only metastable, and bindings can't be compared between metals here. Its own record lists doubts.", "r²SCAN+rVV10": 0.79, "PBEsol": 0.79, "rev-vdW-DF2": 0.72, "HSE06+D3(BJ)": 0.74}, {"member": "Si(111), with one H on each top Si atom", "note": "A reacted structure lies 1.3 eV lower in r²SCAN+rVV10. Its own record lists doubts.", "r²SCAN+rVV10": 0.5, "PBEsol": 0.35, "rev-vdW-DF2": 0.42, "HSE06+D3(BJ)": 0.34}, {"member": "Ta(110)", "r²SCAN+rVV10": 0.17, "RPBE": 0.16, "PBEsol": 0.18}, {"member": "Ti(0001)", "note": "Its own record lists doubts.", "PBEsol": 0.13, "r²SCAN+rVV10": 0.17, "RPBE": 0.08}, {"member": "TiN(111), with a full layer of F in the places of the next N", "note": "A reacted structure lies 2.2 eV lower in r²SCAN+rVV10. Its own record lists doubts.", "r²SCAN+rVV10": 0.09, "RPBE": -0.06, "PBEsol": -0.04}, {"member": "TiN(111), with a full layer of NH in the places of the next N", "note": "Its own record lists doubts.", "r²SCAN+rVV10": -0.16, "RPBE": -0.13, "PBEsol": -0.12}, {"member": "TiN(111), with a full layer of O in the places of the next N", "r²SCAN+rVV10": -0.2, "RPBE": -0.13, "PBEsol": -0.09}, {"member": "W(110)", "r²SCAN+rVV10": 0.18, "RPBE": 0.17, "PBEsol": 0.19}, {"member": "W(110), with half a layer of O in threefold hollows (2×1)", "note": "The surface reacts, and a lower structure may well have been missed.", "r²SCAN+rVV10": 0.62, "RPBE": 0.66, "PBEsol": 0.54}, {"member": "a free monolayer of MoS₂, with one top S in 16 missing", "note": "The lone adatom sits in the cell's one vacancy, so a binding against lone adatoms or smaller clusters sets one cluster on one vacancy against parts that each have their own. It's far weaker than the binding of an atom that arrives over the perfect sheet, and a negative value doesn't mean that the atoms repel. Its flat form's atoms differ in height by 1.3 Å, so that form isn't a level layer. Its own record lists doubts.", "r²SCAN+rVV10": 0.13, "PBEsol": 0.3, "rev-vdW-DF2": 0.28, "HSE06+D3(BJ)": 0.03}, {"member": "bare C54-TiSi₂(001)", "note": "Its own record lists doubts.", "r²SCAN+rVV10": 0.32, "RPBE": 0.32, "PBEsol": 0.34}, {"member": "bare CoSi₂(111), ending in a Si–Co–Si trilayer", "r²SCAN+rVV10": -0.76, "RPBE": -0.58}, {"member": "bare GaAs(110)", "note": "Its flat form's atoms differ in height by 1.6 Å, so that form isn't a level layer.", "r²SCAN+rVV10": 0.28, "PBEsol": 0.23, "rev-vdW-DF2": 0.28, "HSE06+D3(BJ)": 0.31}, {"member": "bare GaN(10-10)", "note": "Its own record lists doubts.", "r²SCAN+rVV10": 0.31, "PBEsol": 0.4, "rev-vdW-DF2": 0.3, "HSE06+D3(BJ)": 0.33}, {"member": "bare Ge(100), with buckled dimers (p(2×2))", "note": "Its own record lists doubts.", "r²SCAN+rVV10": 0.63, "PBEsol": 0.59, "rev-vdW-DF2": 0.63, "HSE06+D3(BJ)": 0.69}, {"member": "bare InP(110)", "note": "Its flat form's atoms differ in height by 1.4 Å, so that form isn't a level layer. Its own record lists doubts.", "r²SCAN+rVV10": 0.12, "PBEsol": 0.13, "rev-vdW-DF2": 0.1, "HSE06+D3(BJ)": 0.17}, {"member": "bare MgO(100)", "r²SCAN+rVV10": 0.66, "PBEsol": 0.69, "rev-vdW-DF2": 0.6, "HSE06+D3(BJ)": 0.66}, {"member": "bare NiAl(110)", "r²SCAN+rVV10": 0.18, "RPBE": 0.18}, {"member": "bare NiSi(010), in the setting Pnma, whose b is the shortest axis", "note": "The surface reacts, and a lower structure may well have been missed.", "r²SCAN+rVV10": -0.08, "RPBE": -0.07}, {"member": "bare RuAl(110)", "note": "Its own record lists doubts.", "PBEsol": 0.01, "r²SCAN+rVV10": 0.04, "RPBE": 0.03}, {"member": "bare RuO₂(110)", "note": "A reacted structure lies 0.5 eV lower in PBEsol. Its own record lists doubts.", "PBEsol": 0.55, "r²SCAN+rVV10": 0.32, "RPBE": 0.37}, {"member": "bare Si(100), with buckled dimers (p(2×2))", "note": "In rev-vdW-DF2 its lone adatom is another, from a wider search. Its own record lists doubts.", "r²SCAN+rVV10": 0.65, "PBEsol": 0.4, "rev-vdW-DF2": 0.46, "HSE06+D3(BJ)": 0.67}, {"member": "bare TaC(100)", "r²SCAN+rVV10": 0.26, "RPBE": 0.27, "PBEsol": 0.27}, {"member": "bare TiC(100)", "r²SCAN+rVV10": 0.25, "RPBE": 0.18, "PBEsol": 0.23}, {"member": "bare TiN(100)", "r²SCAN+rVV10": 0.4, "RPBE": 0.39, "PBEsol": 0.42}, {"member": "bare TiN(111), ending in Ti", "note": "Its own record lists doubts.", "PBEsol": 0.2, "r²SCAN+rVV10": 0.18, "RPBE": 0.17}, {"member": "bare WC(0001), ending in W", "note": "In PBEsol and RPBE a structure is from another search.", "r²SCAN+rVV10": 0.44, "RPBE": 0.43, "PBEsol": 0.47}, {"member": "bare ZrN(100)", "r²SCAN+rVV10": 0.2, "RPBE": 0.25, "PBEsol": 0.28}, {"member": "bare cubic TaN(100), distorted", "note": "Its own record lists doubts.", "PBEsol": 0.23, "r²SCAN+rVV10": 0.12, "RPBE": 0.12}, {"member": "bare monoclinic HfO₂(-111)", "note": "Its own record lists doubts.", "r²SCAN+rVV10": 0.11, "PBEsol": 0.17, "rev-vdW-DF2": 0.08, "HSE06+D3(BJ)": 0.15}, {"member": "bare rutile TiO₂(110)", "note": "The cluster that the energies use lies wholly beneath the slab's top layer, so they say nothing of how the metal binds to this surface or wets it. Its own record lists doubts.", "r²SCAN+rVV10": -0.04, "PBEsol": -0.16, "rev-vdW-DF2": -0.14, "HSE06+D3(BJ)": 0.41}, {"member": "bare tetragonal W₂N(001), of the β-Mo₂N type", "note": "Its own record lists doubts.", "PBEsol": -0.12, "r²SCAN+rVV10": -0.06, "RPBE": -0.09}, {"member": "bare α-Al₂O₃(0001)", "r²SCAN+rVV10": -0.12, "PBEsol": 0.06, "rev-vdW-DF2": -0.01, "HSE06+D3(BJ)": 0.08}, {"member": "bare β-Mo₂N(001)", "note": "Its own record lists doubts.", "PBEsol": -0.01, "r²SCAN+rVV10": 0.07, "RPBE": 0.05}, {"member": "bare β-Si₃N₄(0001)", "note": "Its own record lists doubts.", "r²SCAN+rVV10": -0.79, "PBEsol": -0.48, "rev-vdW-DF2": -0.34, "HSE06+D3(BJ)": -0.66}, {"member": "bare θ-TaN(0001), ending in Ta", "note": "Its own record lists doubts.", "PBEsol": 0.16, "r²SCAN+rVV10": 0.07, "RPBE": 0.13}, {"member": "graphene", "r²SCAN+rVV10": 0.12, "PBEsol": 0.03, "rev-vdW-DF2": 0.05}, {"member": "hydroxylated monoclinic HfO₂(-111), with 2.3 terminal OH and 2.3 bridging OH per nm²", "note": "Its own record lists doubts.", "r²SCAN+rVV10": -0.08, "PBEsol": 0.08, "rev-vdW-DF2": -0.02, "HSE06+D3(BJ)": -0.02}, {"member": "hydroxylated α-Al₂O₃(0001), with 15.3 bridging OH per nm²", "note": "In PBEsol its lone adatom is another, from a wider search. Its own record lists doubts.", "r²SCAN+rVV10": 0.3, "PBEsol": 0.25, "rev-vdW-DF2": 0.23, "HSE06+D3(BJ)": 0.21}, {"member": "monolayer 1T-HfS₂", "note": "Its own record lists doubts.", "r²SCAN+rVV10": -0.07, "PBEsol": -0.08, "HSE06+D3(BJ)": -0.04}, {"member": "monolayer 1T-PtSe₂", "note": "A reacted structure lies 0.5 eV lower in r²SCAN+rVV10. Its own record lists doubts.", "r²SCAN+rVV10": 0.09, "PBEsol": 0.09, "rev-vdW-DF2": 0.03, "HSE06+D3(BJ)": 0.19}, {"member": "monolayer 1T-SnS₂", "note": "A reacted structure lies 1.2 eV lower in r²SCAN+rVV10. Its own record lists doubts.", "r²SCAN+rVV10": 0.07, "PBEsol": -0.02, "rev-vdW-DF2": -0.01, "HSE06+D3(BJ)": 0.14}, {"member": "monolayer MoSe₂", "r²SCAN+rVV10": 0.19, "PBEsol": 0.25, "rev-vdW-DF2": 0.19, "HSE06+D3(BJ)": 0.03}, {"member": "monolayer MoS₂", "note": "Its own record lists doubts.", "r²SCAN+rVV10": 0.18, "PBEsol": 0.26, "rev-vdW-DF2": 0.17, "HSE06+D3(BJ)": 0.06}, {"member": "monolayer MoTe₂", "note": "Its own record lists doubts.", "r²SCAN+rVV10": 0.17, "PBEsol": 0.25, "rev-vdW-DF2": 0.23, "HSE06+D3(BJ)": 0.03}, {"member": "monolayer WSe₂", "note": "Its own record lists doubts.", "r²SCAN+rVV10": 0.41, "PBEsol": 0.29, "rev-vdW-DF2": 0.3, "HSE06+D3(BJ)": 0.4}, {"member": "monolayer WS₂", "note": "Its own record lists doubts.", "r²SCAN+rVV10": 0.37, "PBEsol": 0.27, "rev-vdW-DF2": 0.26, "HSE06+D3(BJ)": 0.4}, {"member": "monolayer h-BN", "r²SCAN+rVV10": 0.78, "PBEsol": 0.77, "rev-vdW-DF2": 0.71, "HSE06+D3(BJ)": 0.75}, {"member": "α-cristobalite SiO₂(101) with 2.4 OSiMe₃ and 2.4 OH per nm²", "note": "In r²SCAN+rVV10 the lone adatom has sunk into the surface, while 1 of the 2 atoms of the cluster that the energies use lies over 1.5 Å higher. So its bindings against lone adatoms include the cost of bringing those up, and don't say how atoms bind when they meet on top of the surface. Its flat form's atoms differ in height by 1.3 Å, so that form isn't a level layer. Its own record lists doubts.", "r²SCAN+rVV10": 0.33, "PBEsol": 0.39, "rev-vdW-DF2": 0.29, "HSE06+D3(BJ)": 0.26}, {"member": "α-cristobalite SiO₂(101) with 4.9 F per nm²", "note": "A reacted structure lies 1.5 eV lower in r²SCAN+rVV10. Its own record lists doubts.", "r²SCAN+rVV10": 0.73, "PBEsol": 0.78, "rev-vdW-DF2": 0.66, "HSE06+D3(BJ)": 0.68}, {"member": "α-cristobalite SiO₂(101) with 4.9 single silanols per nm²", "r²SCAN+rVV10": 0.56, "PBEsol": 0.46, "rev-vdW-DF2": 0.47, "HSE06+D3(BJ)": 0.5}, {"member": "β-Si₃N₄(10-10) with 4.5 NH₂ and 4.5 NH per nm²", "note": "Its heaped form reaches 1.5 Å deeper than the flat one, into the surface or a hollow of it, and so isn't a mound on top. Its own record lists doubts.", "r²SCAN+rVV10": 0.54, "PBEsol": 0.52, "rev-vdW-DF2": 0.43, "HSE06+D3(BJ)": 0.52}, {"member": "θ-TaN(0001), with a full layer of NH in the places of the next N", "note": "Its own record lists doubts.", "PBEsol": -0.3, "r²SCAN+rVV10": -0.36, "RPBE": -0.33}], "agreement": {"margin": 0.04, "PBEsol against r²SCAN+rVV10": {"on_each_member's_sign": {"agree": 51, "disagree": 2, "too_close_to_tell": 10}, "on_each_pair's_order": {"agree": 1569, "disagree": 64, "too_close_to_tell": 320}, "mean_difference": 0.0019, "mean_absolute_difference_as_percent_of_the_mean_size": 25.4, "mean_absolute_difference_in_changes_between_members_as_percent_of_their_mean_size": 34.1}, "RPBE against r²SCAN+rVV10": {"on_each_member's_sign": {"agree": 30, "disagree": 1, "too_close_to_tell": 6}, "on_each_pair's_order": {"agree": 532, "disagree": 11, "too_close_to_tell": 123}, "mean_difference": 0.00919, "mean_absolute_difference_as_percent_of_the_mean_size": 18.2, "mean_absolute_difference_in_changes_between_members_as_percent_of_their_mean_size": 23.2}, "rev-vdW-DF2 against r²SCAN+rVV10": {"on_each_member's_sign": {"agree": 25, "disagree": 0, "too_close_to_tell": 5}, "on_each_pair's_order": {"agree": 369, "disagree": 4, "too_close_to_tell": 62}, "mean_difference": -0.0257, "mean_absolute_difference_as_percent_of_the_mean_size": 21.1, "mean_absolute_difference_in_changes_between_members_as_percent_of_their_mean_size": 28.2}, "HSE06+D3(BJ) against r²SCAN+rVV10": {"on_each_member's_sign": {"agree": 23, "disagree": 1, "too_close_to_tell": 6}, "on_each_pair's_order": {"agree": 349, "disagree": 33, "too_close_to_tell": 53}, "mean_difference": 0.00533, "mean_absolute_difference_as_percent_of_the_mean_size": 21.5, "mean_absolute_difference_in_changes_between_members_as_percent_of_their_mean_size": 31.7}}}, {"quantity": "energy per atom over the bulk metal, in eV", "methods_and_checks": ["Slab DFT in our DFT code, on the lowest flat and heaped clusters that a search with learned potentials and DFT found. Each semilocal method relaxed those, and any hybrid's or VASP's values are single points. A positive binding is a gain. One that breaks or much stretches a bond of the slab counts as reacted, and is used only where no other was found, or where most clusters react. A cluster is heaped if an atom sits on top of others, or stands over 1.2 Å above one and clearly further from the slab, so an upright one counts. Any other is called flat, and can be tilted, puckered or even three-dimensional. Either may be a saddle. This method missed our own marks against measurements. In r²SCAN+rVV10, dimers' binding on metals had a median error of 47% (0.09 eV; always guessing the measured median gives 34%), too strong in 6 of 14, with the right sign in 10 of 11 changes over 0.1 eV. Lone atoms' binding, nearly all on metals, had a median error of 26% (0.53 eV; always guessing the measured median gives 15%), too strong in 21 of 26, with the right sign in 48 of 62 changes over 0.1 eV. Whether the flat cluster of six is the lower gave the observed wetting in 50 of 59 pairs, and wrongly said 'wets' in 9 and 'does not wet' in 0, while guessing that metals alone are wetted gets 50. No nitride, silica or passivated face was among these. The search can miss a form's lowest cluster, and the slab, its mesh or a sheet's cell can be too small. A search of twice the effort from another seed, on 25 random pairs whose surface mostly stays intact, ended over 0.1 eV lower for 8 of 129 structures and as much higher for 1 (by at most 1.2 eV, or 11% of that one's binding against free atoms). It found 6 forms that the first hadn't, and missed 3. With a denser mesh (and a metal one layer thicker) or a wider sheet, the binding per atom of 12 clusters of four against free atoms moved by at most 0.09 eV (2%). Heaped less flat moved by at most 0.11 eV (10% of its mean size), but for one case whose new search missed the lowest heap, by 2.0 eV."], "members": [{"member": "4H-SiC(0001), with one H on each top Si atom", "note": "In PBEsol its lone adatom is another, from a wider search. Its own record lists doubts.", "r²SCAN+rVV10": 2.65, "PBEsol": 2.64, "rev-vdW-DF2": 2.3}, {"member": "Ag(111)", "r²SCAN+rVV10": 0.77, "RPBE": 0.81, "PBEsol": 0.66}, {"member": "Al(111)", "r²SCAN+rVV10": 0.67, "RPBE": 0.53, "PBEsol": 0.63}, {"member": "Co(0001)", "RPBE": -0.11, "r²SCAN+rVV10": -0.2}, {"member": "Cu(100)", "r²SCAN+rVV10": -0.12, "RPBE": 0.05, "PBEsol": -0.1}, {"member": "Cu(111)", "r²SCAN+rVV10": 0.25, "RPBE": 0.36, "PBEsol": 0.27}, {"member": "Ir(111)", "r²SCAN+rVV10": -1.05, "RPBE": -0.82, "PBEsol": -0.93}, {"member": "Mo(110)", "r²SCAN+rVV10": -0.65, "RPBE": -0.54, "PBEsol": -0.58}, {"member": "Mo(110), with half a layer of O in threefold hollows (2×1)", "note": "The surface reacts, and a lower structure may well have been missed.", "r²SCAN+rVV10": -0.24, "RPBE": -0.18, "PBEsol": -0.16}, {"member": "Pt(111)", "note": "Its own record lists doubts.", "r²SCAN+rVV10": -1.48, "RPBE": -1.21, "PBEsol": -1.32}, {"member": "Rh(111)", "note": "Its own record lists doubts.", "PBEsol": -0.98, "r²SCAN+rVV10": -1.04, "RPBE": -0.84}, {"member": "Ru(0001)", "note": "Its own record lists doubts.", "r²SCAN+rVV10": -0.75, "RPBE": -0.59, "PBEsol": -0.7}, {"member": "Ru(0001), with a full layer of H in fcc hollows", "note": "Its own record lists doubts.", "r²SCAN+rVV10": 0.34, "RPBE": 0.48}, {"member": "Ru(0001), with a quarter layer of O in hcp hollows (2×2)", "note": "A reacted structure lies 2.0 eV lower in r²SCAN+rVV10. Its own record lists doubts.", "r²SCAN+rVV10": -0.36, "RPBE": -0.18, "PBEsol": -0.33}, {"member": "Si(100)-(2×1), with one H on each dimer atom", "note": "In rev-vdW-DF2 its lone adatom is another, from a wider search. In PBEsol a structure is from another search. The surface reacts, and a lower structure may well have been missed.", "r²SCAN+rVV10": 1.69, "PBEsol": 1.58, "rev-vdW-DF2": 1.43}, {"member": "Si(111), with one CH₃ on each top Si atom", "note": "A cluster on top may be only metastable, and bindings can't be compared between metals here. Its own record lists doubts.", "r²SCAN+rVV10": 2.72, "PBEsol": 2.76, "rev-vdW-DF2": 2.39}, {"member": "Si(111), with one H on each top Si atom", "note": "A reacted structure lies 1.3 eV lower in r²SCAN+rVV10. Its own record lists doubts.", "r²SCAN+rVV10": 2.41, "PBEsol": 2.09, "rev-vdW-DF2": 2.06}, {"member": "Ta(110)", "r²SCAN+rVV10": -0.4, "RPBE": -0.3, "PBEsol": -0.26}, {"member": "Ti(0001)", "note": "Its own record lists doubts.", "PBEsol": -0.25, "r²SCAN+rVV10": -0.09, "RPBE": -0.18}, {"member": "TiN(111), with a full layer of F in the places of the next N", "note": "A reacted structure lies 2.2 eV lower in r²SCAN+rVV10. Its own record lists doubts.", "r²SCAN+rVV10": 2.57, "RPBE": 2.21, "PBEsol": 2.6}, {"member": "TiN(111), with a full layer of NH in the places of the next N", "note": "Its own record lists doubts.", "r²SCAN+rVV10": 0.34, "RPBE": 0.45, "PBEsol": 0.17}, {"member": "TiN(111), with a full layer of O in the places of the next N", "r²SCAN+rVV10": 0.21, "RPBE": 0.28, "PBEsol": 0.16}, {"member": "W(110)", "r²SCAN+rVV10": -0.73, "RPBE": -0.58, "PBEsol": -0.61}, {"member": "W(110), with half a layer of O in threefold hollows (2×1)", "note": "The surface reacts, and a lower structure may well have been missed.", "r²SCAN+rVV10": -0.23, "RPBE": -0.18, "PBEsol": -0.13}, {"member": "a free monolayer of MoS₂, with one top S in 16 missing", "note": "Its flat form's atoms differ in height by 1.3 Å, so that form isn't a level layer. Its own record lists doubts.", "r²SCAN+rVV10": 0.63, "PBEsol": 0.55, "rev-vdW-DF2": 0.49}, {"member": "bare C54-TiSi₂(001)", "note": "Its own record lists doubts.", "r²SCAN+rVV10": 0.05, "RPBE": 0.09, "PBEsol": 0.08}, {"member": "bare CoSi₂(111), ending in a Si–Co–Si trilayer", "r²SCAN+rVV10": -0.27, "RPBE": -0.07}, {"member": "bare GaAs(110)", "note": "Its flat form's atoms differ in height by 1.6 Å, so that form isn't a level layer.", "r²SCAN+rVV10": 1.15, "PBEsol": 1.06, "rev-vdW-DF2": 0.91}, {"member": "bare GaN(10-10)", "note": "Its own record lists doubts.", "r²SCAN+rVV10": 0.34, "PBEsol": 0.45, "rev-vdW-DF2": 0.15}, {"member": "bare Ge(100), with buckled dimers (p(2×2))", "note": "Its own record lists doubts.", "r²SCAN+rVV10": 0.1, "PBEsol": 0.22, "rev-vdW-DF2": 0.09}, {"member": "bare InP(110)", "note": "Its flat form's atoms differ in height by 1.4 Å, so that form isn't a level layer. Its own record lists doubts.", "r²SCAN+rVV10": 1.04, "PBEsol": 0.99, "rev-vdW-DF2": 0.8}, {"member": "bare MgO(100)", "r²SCAN+rVV10": 1.61, "PBEsol": 1.71, "rev-vdW-DF2": 1.5}, {"member": "bare NiAl(110)", "r²SCAN+rVV10": 0.09, "RPBE": 0.19}, {"member": "bare NiSi(010), in the setting Pnma, whose b is the shortest axis", "note": "The surface reacts, and a lower structure may well have been missed.", "r²SCAN+rVV10": -0.7, "RPBE": -0.57}, {"member": "bare RuAl(110)", "note": "Its own record lists doubts.", "PBEsol": -0.78, "r²SCAN+rVV10": -0.83, "RPBE": -0.64}, {"member": "bare RuO₂(110)", "note": "A reacted structure lies 0.5 eV lower in PBEsol. Its own record lists doubts.", "PBEsol": -1.3, "r²SCAN+rVV10": -1.53, "RPBE": -1.13}, {"member": "bare Si(100), with buckled dimers (p(2×2))", "note": "In rev-vdW-DF2 its lone adatom is another, from a wider search. Its own record lists doubts.", "r²SCAN+rVV10": -0.19, "PBEsol": 0.04, "rev-vdW-DF2": -0.11}, {"member": "bare TaC(100)", "r²SCAN+rVV10": 0.12, "RPBE": 0.24, "PBEsol": 0.16}, {"member": "bare TiC(100)", "r²SCAN+rVV10": 0.61, "RPBE": 0.72, "PBEsol": 0.67}, {"member": "bare TiN(100)", "r²SCAN+rVV10": 0.49, "RPBE": 0.67, "PBEsol": 0.58}, {"member": "bare TiN(111), ending in Ti", "note": "Its own record lists doubts.", "PBEsol": -0.25, "r²SCAN+rVV10": -0.25, "RPBE": -0.24}, {"member": "bare WC(0001), ending in W", "note": "In PBEsol and RPBE a structure is from another search.", "r²SCAN+rVV10": -0.16, "RPBE": -0.05, "PBEsol": -0.1}, {"member": "bare ZrN(100)", "r²SCAN+rVV10": -0.03, "RPBE": 0.22, "PBEsol": 0.17}, {"member": "bare cubic TaN(100), distorted", "note": "Its own record lists doubts.", "PBEsol": 0.22, "r²SCAN+rVV10": 0.24, "RPBE": 0.41}, {"member": "bare monoclinic HfO₂(-111)", "note": "Its own record lists doubts.", "r²SCAN+rVV10": 1.21, "PBEsol": 1.25, "rev-vdW-DF2": 1.12}, {"member": "bare rutile TiO₂(110)", "note": "The cluster that the energies use lies wholly beneath the slab's top layer, so they say nothing of how the metal binds to this surface or wets it. Its own record lists doubts.", "r²SCAN+rVV10": -1.26, "PBEsol": -1.23, "rev-vdW-DF2": -1.18}, {"member": "bare tetragonal W₂N(001), of the β-Mo₂N type", "note": "Its own record lists doubts.", "PBEsol": -0.57, "r²SCAN+rVV10": -0.7, "RPBE": -0.38}, {"member": "bare α-Al₂O₃(0001)", "r²SCAN+rVV10": 0.97, "PBEsol": 1.01, "rev-vdW-DF2": 0.73}, {"member": "bare β-Mo₂N(001)", "note": "Its own record lists doubts.", "PBEsol": -0.34, "r²SCAN+rVV10": -0.4, "RPBE": -0.12}, {"member": "bare β-Si₃N₄(0001)", "note": "Its own record lists doubts.", "r²SCAN+rVV10": -0.66, "PBEsol": -0.58, "rev-vdW-DF2": -0.8}, {"member": "bare θ-TaN(0001), ending in Ta", "note": "Its own record lists doubts.", "PBEsol": -0.43, "r²SCAN+rVV10": -0.51, "RPBE": -0.43}, {"member": "graphene", "r²SCAN+rVV10": 2.61, "PBEsol": 2.51, "rev-vdW-DF2": 2.19}, {"member": "hydroxylated monoclinic HfO₂(-111), with 2.3 terminal OH and 2.3 bridging OH per nm²", "note": "Its own record lists doubts.", "r²SCAN+rVV10": 1.37, "PBEsol": 1.42, "rev-vdW-DF2": 1.23}, {"member": "hydroxylated α-Al₂O₃(0001), with 15.3 bridging OH per nm²", "note": "In PBEsol its lone adatom is another, from a wider search. Its own record lists doubts.", "r²SCAN+rVV10": 2.12, "PBEsol": 2.17, "rev-vdW-DF2": 1.89}, {"member": "monolayer 1T-HfS₂", "note": "Its own record lists doubts.", "r²SCAN+rVV10": 1.43, "PBEsol": 1.03}, {"member": "monolayer 1T-PtSe₂", "note": "A reacted structure lies 0.5 eV lower in r²SCAN+rVV10. Its own record lists doubts.", "r²SCAN+rVV10": 1.63, "PBEsol": 1.47, "rev-vdW-DF2": 1.28}, {"member": "monolayer 1T-SnS₂", "note": "A reacted structure lies 1.2 eV lower in r²SCAN+rVV10. Its own record lists doubts.", "r²SCAN+rVV10": 1.23, "PBEsol": 0.93, "rev-vdW-DF2": 0.64}, {"member": "monolayer MoSe₂", "r²SCAN+rVV10": 2.16, "PBEsol": 2.01, "rev-vdW-DF2": 1.79}, {"member": "monolayer MoS₂", "note": "Its own record lists doubts.", "r²SCAN+rVV10": 2.03, "PBEsol": 1.89, "rev-vdW-DF2": 1.66}, {"member": "monolayer MoTe₂", "note": "Its own record lists doubts.", "r²SCAN+rVV10": 2.13, "PBEsol": 1.99, "rev-vdW-DF2": 1.79}, {"member": "monolayer WSe₂", "note": "Its own record lists doubts.", "r²SCAN+rVV10": 2.33, "PBEsol": 2.28, "rev-vdW-DF2": 1.98}, {"member": "monolayer WS₂", "note": "Its own record lists doubts.", "r²SCAN+rVV10": 2.27, "PBEsol": 2.22, "rev-vdW-DF2": 1.91}, {"member": "monolayer h-BN", "r²SCAN+rVV10": 2.66, "PBEsol": 2.68, "rev-vdW-DF2": 2.31}, {"member": "α-cristobalite SiO₂(101) with 2.4 OSiMe₃ and 2.4 OH per nm²", "note": "Its flat form's atoms differ in height by 1.3 Å, so that form isn't a level layer. Its own record lists doubts.", "r²SCAN+rVV10": 2.59, "PBEsol": 2.66, "rev-vdW-DF2": 2.28}, {"member": "α-cristobalite SiO₂(101) with 4.9 F per nm²", "note": "A reacted structure lies 1.5 eV lower in r²SCAN+rVV10. Its own record lists doubts.", "r²SCAN+rVV10": 2.77, "PBEsol": 2.87, "rev-vdW-DF2": 2.43}, {"member": "α-cristobalite SiO₂(101) with 4.9 single silanols per nm²", "r²SCAN+rVV10": 2.46, "PBEsol": 2.55, "rev-vdW-DF2": 2.18}, {"member": "β-Si₃N₄(10-10) with 4.5 NH₂ and 4.5 NH per nm²", "note": "Its heaped form reaches 1.5 Å deeper than the flat one, into the surface or a hollow of it, and so isn't a mound on top. Its own record lists doubts.", "r²SCAN+rVV10": 1.91, "PBEsol": 2.01, "rev-vdW-DF2": 1.72}, {"member": "θ-TaN(0001), with a full layer of NH in the places of the next N", "note": "Its own record lists doubts.", "PBEsol": 0.33, "r²SCAN+rVV10": 0.09, "RPBE": 0.53}], "agreement": {"margin": 0.04, "PBEsol against r²SCAN+rVV10": {"on_each_member's_sign": {"agree": 61, "disagree": 0, "too_close_to_tell": 2}, "on_each_pair's_order": {"agree": 1863, "disagree": 24, "too_close_to_tell": 66}, "mean_difference": 0.0133, "mean_absolute_difference_as_percent_of_the_mean_size": 8.9, "mean_absolute_difference_in_changes_between_members_as_percent_of_their_mean_size": 9.4}, "RPBE against r²SCAN+rVV10": {"on_each_member's_sign": {"agree": 35, "disagree": 1, "too_close_to_tell": 1}, "on_each_pair's_order": {"agree": 602, "disagree": 19, "too_close_to_tell": 45}, "mean_difference": 0.129, "mean_absolute_difference_as_percent_of_the_mean_size": 30.5, "mean_absolute_difference_in_changes_between_members_as_percent_of_their_mean_size": 19.2}, "rev-vdW-DF2 against r²SCAN+rVV10": {"on_each_member's_sign": {"agree": 30, "disagree": 0}, "on_each_pair's_order": {"agree": 417, "disagree": 5, "too_close_to_tell": 13}, "mean_difference": -0.251, "mean_absolute_difference_as_percent_of_the_mean_size": 15.4, "mean_absolute_difference_in_changes_between_members_as_percent_of_their_mean_size": 13.7}}}]}